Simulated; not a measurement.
{"formula": "Ba5BiP2", "space_group": "I4/mcm", "property": "plasma frequency and Fermi velocity", "method": {"name": "r²SCAN+rVV10", "program": "The DFT code and BoltzTraP2 26.3.1", "known_error": "In our tests on 28 metals, its plasma frequencies missed the measured ones by 13% in the median and were mostly too high, most of all in the magnets Fe and FeSn, at 1.7 and 2.6 times the measured."}, "notes": ["BoltzTraP2 interpolated the bands from 288 irreducible k-points. The sums over the Fermi surface are at 300 K, without spin–orbit coupling. The plasma frequency is Drude's, unscreened. All electrons are taken to have one mean free path λ, which isn't calculated. Correlations that make electrons heavier are left out.", "These are the figures of the magnetic order that is given, and can change much with that order."], "caution": "Some of these results are doubtful; see the notes after them.", "structure": {"cell": {"a": 8.902, "c": 15.401}, "sites": [["Ba", "4c", 0, 0, 0], ["Ba", "16l", 0.1506, 0.6506, 0.1313], ["Bi", "4a", 0, 0, 0.25], ["P", "8h", 0.3428, 0.8428, 0]], "relaxed_in": "r²SCAN+rVV10", "starting_structure": "a guess, made by putting other elements into another crystal's structure, and relaxing or resizing it with learned potentials"}, "values": {"plasma_frequency_eV": 0.48, "rms_fermi_velocity_1e5_m_per_s": 2.17, "resistivity_times_mean_free_path_1e-16_ohm_m2": 477, "lowest_plasma_frequency_eV": 0.41, "highest_plasma_frequency_eV": 0.52, "resistivity_times_mean_free_path_along_best_axis_1e-16_ohm_m2": 431, "resistivity_times_mean_free_path_along_worst_axis_1e-16_ohm_m2": 608, "spin_polarisation_of_current_percent": 87}, "ground_state": {"method": "r²SCAN+rVV10", "program": "dft", "energy_above_hull_meV_per_atom": 0, "magnetic_order": "ferromagnetic", "kind_of_order_is_decided_in_this_method": false}, "notes_on_the_results": {"notes": ["The plasma frequency is 0.52 eV in the ab plane and 0.41 along c, with a root mean square of 0.48.", "The resistivity times λ is 431 × 10⁻¹⁶ Ω m² in the ab plane and 608 along c, with a harmonic mean of 477.", "The mean plasma frequency is 0.47 eV for the majority spin and 0.12 eV for the minority spin, which add in squares. In these sums the two spins have 0.07 and 0.01 states per eV and atom, with root-mean-square velocities of 2.18 and 1.96 × 10⁵ m/s. With one relaxation time, the current's spin polarisation is 87%, in favour of the majority spin.", "In this method it has few carriers, whose number rests on a slight overlap of the bands, so these figures are only rough.", "The remaining notes are on the crystal's structure and ground state.", "The magnetic order is undecided, since a rougher run with opposed spins, which are slight within the atomic spheres, ended near or below parallel spins and wasn't followed up. DFT often gives a metal weak moments that the real one lacks, so this one's may not be real.", "The ground state's bands, in r²SCAN+rVV10, touch or overlap only slightly, and that functional can close a real gap."]}, "run_times": {"this_property": ["r²SCAN+rVV10 single point with band energies, 7 runs (16 atoms, 144 k-points, spin-polarised): from 24 s (bands at 20 k-points) to 3.0 min (bands at 320 k-points) on 16 vCPUs (AMD EPYC), summing to 11 min.", "BoltzTraP2, band interpolation and Boltzmann transport, 4 runs (16 atoms): from 3 s (6 bands, 20 irreducible k-points) to 4 s (7 bands, 288 irreducible k-points) on 4 vCPUs (AMD EPYC), summing to 13 s.", "Together these used 2.9 vCPU-hours."]}}